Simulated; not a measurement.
{"film": "amorphous In–Ga–Zn oxide (In:Ga:Zn = 3:2:1)", "defect": "one added O", "series": "Added O atoms in amorphous In–Ga–Zn oxide (In:Ga:Zn = 3:2:1), from site to site", "method": "Plane-wave PAW DFT in our DFT code, at the one k-point (¼, ¼, ¼) and at the film's own fixed lattice. r²SCAN found the structures, with the middle of a smooth cutoff at 330 eV in the searches and then at 540 eV. HSE06, DD-PBE0 and HISS are single points at those structures, at 510 eV. DD-PBE0 has 1/ε∞ = 0.267 of exact exchange, by the film's calculated ε∞, and HISS is a double range-separated hybrid. An even number of electrons was relaxed without spin, and then tested for a lower magnetic state in r²SCAN, but in the hybrids only at a peroxide's saddles with a narrow gap. \"HSE06, relaxed\" is no single point, but has each structure converged again in HSE06. At each charge DFT relaxed starting structures about the site. Where a first round of those gave a form of the wanted sort, with an even number of electrons, a learned potential proposed more. The lowest form of that sort was taken, which needn't be the lowest in the cell. Where hops were searched, it then settled, step by step, into any lower minimum that it reaches with its charge kept, either over less than 0.2 eV or, if that minimum is no hop away, by a way no higher than its lowest hop. The film wasn't annealed about it. At −2 the added O is an oxide ion like the rest, and is taken to be the one that is left over when all O are matched to the perfect film's sites by the least movement. At 0 two O are bonded, as a peroxide. The first starts lay within about 3.5 Å of the chosen O, and were followed wherever they relaxed to. The charge −1, which has one hole within 4.2 Å of the added O, was searched from their forms. A single hole counts as trapped if two atoms have at least 0.45 of its spin in r²SCAN, by Hirshfeld's moments. r²SCAN tends to spread a hole, and to distort the film too little about it. It may find none where a hybrid would, and the hybrids' single points may bind one too weakly. That, or a missed form, would make the correlation energy U too low. So a hole was also relaxed in HSE06 directly, with the metals pushed back from one O near the defect, and the spin set there. It began from r²SCAN's lowest minimum, or from the form with no hole, and r²SCAN's starts may include its result. In \"HSE06, relaxed\", levels and comparisons between sites take the lower of the two forms, unless that hole went over 4.2 Å away. Where it's over 0.1 eV the lower, those comparisons leave out the other methods' values that involve this charge, as a film's means always do. They leave out those values in every method where HSE06's hole didn't stay at the defect, and r²SCAN's lies over 0.2 eV above one that spread or went elsewhere. A hop moves the defect by over 1.5 Å, or changes which anions are bonded to each other. It keeps its charge all the way, and in r²SCAN has a barrier back of at least 0.15 eV. Ways on which the charge leaves for a band weren't aimed at, and don't count. An oxide ion often moves by pushing on the next, so any O within 3 Å of it may make that move. But where the spare's own place moves no more than 1.5 Å, it's called a rearrangement, and isn't ranked among the ion's hops. A peroxide's paths were searched without spin, so a lower one on which its two holes part would be missed. A hop's barrier is r²SCAN's highest saddle over the start, with no zero-point energy or correction for images. Where it has several, those within 0.1 eV of that one were tested too, and some lower ones, as where its prefactor is large. So was every saddle at which a peroxide's bond is over 1.6 Å long, or shared with a third O, as the hybrids raise those. Its rate adds the waiting time over any of them that lengthens the wait by a quarter or more in some method. An untested one may still be the slowest. A rate is along that one way, and counts no time in any minimum but the start. A hop's end may fall further. A single hop may be undone, so these aren't the activation energies of diffusion. Climbing-image nudged elastic bands (NEBs) ran towards the likeliest neighbouring minima. A saddle was sought at each hump, and any that converged was relaxed down both sides, until saddles, or NEBs with no hump, joined the two ends, or a few rounds had run. The lowest hops found are given, with each sort of end in turn. Rates are from harmonic transition-state theory with quantum modes and no thermal expansion, times Skodje and Truhlar's tunnelling factor for a parabolic barrier. A prefactor is one saddle's rate divided by exp(−barrier/kT), so it includes the zero-point energy, which the barrier leaves out. Every method's rate has r²SCAN's prefactor, in which any other mode within 15 cm⁻¹ of zero counts as 15. The modes are the whole cell's, at the lower cutoff. Structures and charges are r²SCAN's. A way that was still unjoined after a few rounds of NEBs was dropped, unless those put it under every joined hop, in which case more were run. In, Ga and Zn count as bonded to O, F or N within 2.65, 2.35 and 2.5 Å, and to Cl within 0.35 more. Two anions are bonded within 2.1 Å, or 2.3 with Cl. A metal's count of O leaves out an added O₂. Its bond to O is broken or made if it passes that length by 0.15 Å on both sides.", "film's_making": "The film is modelled by 8 cubic, periodic and stoichiometric cells of 174 atoms, with no surface and no hydrogen of their own. A learned potential cooled each from a melt, at 10 K/ps from 1,900 to 700 K, at no pressure. r²SCAN relaxed the cells to zero pressure, though a cube keeps a shear stress of about 1 GPa, and aged them: it put a vacancy (neutral, and +2) or a proton at each O, or a hydride beside each metal atom, relaxed, undid that and relaxed again, and kept any form that was over 0.04 eV lower with no O–O or metal–metal bond. A wider search can still find lower ones. A sputtered or ALD film isn't made so, and its structure may differ.", "known_errors": "At 14 sites of seven such defects in two compositions, r²SCAN's search was repeated with about twice the starts and paths. Two, of F and Cl in an O's place, found lower starts and hadn't ended. Of the others' 14 lowest barriers, eight stayed within 0.05 eV, and six fell, by 3 to 23%, so a lower hop is often missed. Converged again in cells four times as large, in r²SCAN at the lower cutoff, 13 barriers moved by 0.06 eV (root mean square; 4% of their mean), and one of them by about 20%. Another, which moves 26 atoms, didn't converge there. At the same structures, 94 r²SCAN barriers, none of them O₂'s, differed in VASP by 0.05 eV (root mean square; 4% of their mean), and the oxide ion's by 9%. Against the RPA at the same structures, 131 barriers of F, Cl, N₂ and the oxide ion differed by 8% in r²SCAN, 4% in HSE06, 5% in DD-PBE0 and 14% in HISS (root mean squares, over their mean of 1.3 eV). But 31 of a peroxide were on average 5% under the RPA's in r²SCAN, and 28% over it in HSE06, 33% in DD-PBE0 and 55% in HISS. These defects' prefactors weren't tested, and nor was the harmonic approximation.", "lab_check": "We know of no measured barrier or rate that is surely this defect's, so these values are unchecked.", "cell": {"atoms": "In36 Ga24 Zn12 O102", "side_Å": 13.08, "film's_density_g/cm³": 6.15}, "site": "cell 8, site 107, an O that was chosen at random, apart from its cell's others", "charges": [{"charge": "−2", "start": {"it_is": "an oxide ion", "its_anions": [{"atom": "O", "its_metals_(and_how_many_O_each_has)": "Ga at 1.95 Å (5 O), Zn at 2.01 Å (5 O), In at 2.23 Å (6 O), Zn at 2.39 Å (6 O)", "Bader_charge_e": -1.31}]}, "other_charges'_lowest_forms,_with_electrons_at_the_conduction_edge": {"0": {"away_Å": 1.4, "over_this_start,_with_that_move_but_no_barrier_eV": {"r²SCAN": 1.47, "HSE06": 1.71, "DD-PBE0": 2.45, "HISS": 2.51, "HSE06, relaxed": 1.77}}, "−1": {"away_Å": 0.5, "over_this_start,_with_that_move_but_no_barrier_eV": {"r²SCAN": 0.72, "HSE06": 1.02, "DD-PBE0": 1.38, "HISS": 1.36, "HSE06, relaxed": 1.06}}}, "search": "22 relaxations at neighbouring places, 12 NEBs and 11 saddles, some of which may be the same", "hops": [{"hop": "the spare oxide ion moves on", "the_spare's_place_moves,_whichever_O_takes_it,_by_Å": 3.39, "saddles_on_the_way": 1, "film's_change": {"furthest_move": "O by 3.39 Å", "move_over_0.5_Å": "4 O", "bonds_broken": "3 In–O, 1 Ga–O and 1 Zn–O", "bonds_made": "2 In–O"}, "saddle": {"its_unstable_mode_moves_most": "O", "moving_O's_metals": "Ga at 1.87 Å (5 O), In at 2.07 Å (6 O)", "atoms_within_3.5_Å_of_the_moving_O_xyz": "O 0.00 0.00 0.00; Ga -0.49 -1.43 1.10; In -1.34 0.39 -1.54; O 1.46 -1.43 1.53; O -1.97 -1.62 -0.41; Ga 1.87 0.42 1.88; Zn -0.58 2.44 0.96; O 0.37 1.44 -2.29; In 2.00 0.26 -1.86; O 2.75 0.73 0.09; O -1.78 2.24 -0.57; O 1.03 2.12 1.95; O -1.23 -0.74 2.70; Zn 2.86 -1.89 0.28", "imaginary_wavenumber_cm⁻¹": 127}, "end": {"it_is": "an oxide ion", "its_anions": [{"atom": "O", "its_metals_(and_how_many_O_each_has)": "In at 2.04 Å (5 O), In at 2.07 Å (6 O), In at 2.11 Å (5 O)", "Bader_charge_e": -1.26}]}, "end_over_the_start_eV": {"r²SCAN": -0.44, "HSE06": -0.5, "DD-PBE0": -0.51, "HISS": -0.64, "HSE06, relaxed": -0.5}, "barrier_eV": {"r²SCAN": 0.77, "HSE06": 0.82, "DD-PBE0": 0.83, "HISS": 0.89, "HSE06, relaxed": 0.81}, "barrier's_range_across_methods": {"eV": 0.13, "percent_of_their_mean": 15}, "zero-point_change_eV": 0.0, "rates": {"100 °C": {"prefactor_THz": 6.8, "log10_of_the_rate_per_second": {"r²SCAN": 2.4, "HSE06": 1.7, "DD-PBE0": 1.6, "HISS": 0.7, "HSE06, relaxed": 1.9}, "range_in_decades": 1.7}, "250 °C": {"prefactor_THz": 6.8, "log10_of_the_rate_per_second": {"r²SCAN": 5.4, "HSE06": 4.9, "DD-PBE0": 4.8, "HISS": 4.2, "HSE06, relaxed": 5.1}, "range_in_decades": 1.2}, "400 °C": {"prefactor_THz": 6.8, "log10_of_the_rate_per_second": {"r²SCAN": 7.1, "HSE06": 6.7, "DD-PBE0": 6.6, "HISS": 6.1, "HSE06, relaxed": 6.8}, "range_in_decades": 0.9}}}, {"hop": "the spare oxide ion moves on", "the_spare's_place_moves,_whichever_O_takes_it,_by_Å": 2.13, "saddles_on_the_way": 1, "film's_change": {"furthest_move": "O by 2.13 Å", "move_over_0.5_Å": "3 O and 1 In", "bonds_broken": "1 In–O, 1 Ga–O and 1 Zn–O", "bonds_made": "2 In–O, 1 Ga–O and 2 Zn–O"}, "saddle": {"its_unstable_mode_moves_most": "O", "moving_O's_metals": "Zn at 1.88 Å (5 O), Zn at 1.96 Å (6 O), Zn at 1.99 Å (6 O)", "atoms_within_3.5_Å_of_the_moving_O_xyz": "O 0.00 0.00 0.00; Zn 1.58 0.74 -0.71; Zn -0.46 -1.40 1.30; Zn -1.14 1.63 -0.05; O -2.31 0.17 1.03; Ga 0.72 1.42 2.15; O 0.60 0.57 -2.57; O 0.64 2.53 0.70; O 0.33 -0.22 2.79; In -2.68 -0.73 -0.82; O -1.83 -2.46 0.00; O 1.08 -2.70 1.01; O -2.51 1.13 -1.73; O 3.34 0.37 0.13; O -1.61 -1.60 -2.59", "imaginary_wavenumber_cm⁻¹": 115}, "end": {"it_is": "an oxide ion", "its_anions": [{"atom": "O", "its_metals_(and_how_many_O_each_has)": "Zn at 1.89 Å (4 O), Ga at 1.95 Å (5 O), Zn at 2.01 Å (6 O), Zn at 2.11 Å (6 O)", "Bader_charge_e": -1.28}]}, "end_over_the_start_eV": {"r²SCAN": 0.51, "HSE06": 0.48, "DD-PBE0": 0.47, "HISS": 0.43, "HSE06, relaxed": 0.48}, "barrier_eV": {"r²SCAN": 0.87, "HSE06": 0.83, "DD-PBE0": 0.82, "HISS": 0.74, "HSE06, relaxed": 0.83}, "barrier's_range_across_methods": {"eV": 0.13, "percent_of_their_mean": 16}, "zero-point_change_eV": 0.01, "rates": {"100 °C": {"prefactor_THz": 13.0, "log10_of_the_rate_per_second": {"r²SCAN": 1.4, "HSE06": 1.9, "DD-PBE0": 2.0, "HISS": 3.1, "HSE06, relaxed": 1.9}, "range_in_decades": 1.7}, "250 °C": {"prefactor_THz": 15.0, "log10_of_the_rate_per_second": {"r²SCAN": 4.8, "HSE06": 5.2, "DD-PBE0": 5.3, "HISS": 6.0, "HSE06, relaxed": 5.2}, "range_in_decades": 1.2}, "400 °C": {"prefactor_THz": 16.0, "log10_of_the_rate_per_second": {"r²SCAN": 6.7, "HSE06": 7.0, "DD-PBE0": 7.1, "HISS": 7.7, "HSE06, relaxed": 7.0}, "range_in_decades": 1.0}}}], "barriers_of_the_other_hops_that_were_found,_in_r²SCAN_at_the_lower_cutoff_eV": [0.88, 2.01], "notes": ["r²SCAN's search also met a minimum 0.46 eV under the start, with the defect 3.5 Å away and 6 of the atoms moved by over 0.5 Å.", "In r²SCAN, another charge's lowest form lies under the top of every hop that was found, so it may sooner change its charge. Doing so in place may take more."]}, {"charge": "0", "start": {"it_is": "a peroxide ion", "bonds": ["O–O at 1.502 Å"], "its_anions": [{"atom": "O", "its_metals_(and_how_many_O_each_has)": "Ga at 1.94 Å (4 O), Ga at 2.00 Å (5 O)", "Bader_charge_e": -0.76}, {"atom": "O", "its_metals_(and_how_many_O_each_has)": "Zn at 1.97 Å (5 O), Zn at 2.35 Å (5 O)", "Bader_charge_e": -0.68}]}, "other_charges'_lowest_forms,_with_electrons_at_the_conduction_edge": {"−1": {"away_Å": 1.6, "over_this_start,_with_that_move_but_no_barrier_eV": {"r²SCAN": -0.75, "HSE06": -0.69, "DD-PBE0": -1.07, "HISS": -1.15, "HSE06, relaxed": -0.71}}, "−2": {"away_Å": 1.4, "over_this_start,_with_that_move_but_no_barrier_eV": {"r²SCAN": -1.47, "HSE06": -1.71, "DD-PBE0": -2.45, "HISS": -2.51, "HSE06, relaxed": -1.77}}}, "search": "36 relaxations at neighbouring places, 13 NEBs and 17 saddles, some of which may be the same", "hops": [{"hop": "the O–O bond passes to another pair of O", "saddles_on_the_way": 1, "film's_change": {"furthest_move": "O by 2.11 Å", "move_over_0.5_Å": "2 O and 1 Ga", "bonds_broken": "1 Ga–O and 1 Zn–O", "bonds_made": "1 In–O and 1 Zn–O"}, "saddle": {"its_unstable_mode_moves_most": "O", "bonds": ["O–O at 2.064 Å", "O–O at 2.064 Å"], "its_anions": [{"atom": "O", "its_metals_(and_how_many_O_each_has)": "Zn at 2.01 Å (5 O), In at 2.11 Å (6 O), In at 2.19 Å (6 O)", "Bader_charge_e": -1.09}, {"atom": "O", "its_metals_(and_how_many_O_each_has)": "Ga at 1.87 Å (4 O), Ga at 1.93 Å (4 O), Zn at 2.08 Å (6 O)", "Bader_charge_e": -1.09}, {"atom": "O", "its_metals_(and_how_many_O_each_has)": "Zn at 2.04 Å (5 O), Zn at 2.20 Å (6 O), In at 2.64 Å (6 O)", "Bader_charge_e": -0.66}], "moving_O's_metals": "Zn at 2.04 Å (5 O), Zn at 2.20 Å (6 O), In at 2.64 Å (6 O)", "atoms_within_3.5_Å_of_the_moving_O_xyz": "O 0.00 0.00 0.00; Zn 1.04 1.74 -0.22; O -0.52 1.38 -1.45; O 0.42 -1.57 1.28; Zn -1.25 -0.42 1.76; In -0.05 -0.31 -2.62; Ga 1.07 -2.47 -0.22; O -0.10 -2.27 -1.72; O -2.54 -1.44 0.42; O 2.77 1.44 0.56; O -0.06 3.04 0.91; O -2.62 1.20 1.36; O -2.35 -0.63 -2.15; O -0.34 0.80 3.14; Ga -2.03 -2.34 -1.13; O 1.86 0.47 -2.79; O 2.82 -1.88 -0.36; Zn -1.92 2.81 0.22; In -3.42 0.25 -0.44", "imaginary_wavenumber_cm⁻¹": 289}, "end": {"it_is": "a peroxide ion", "bonds": ["O–O at 1.479 Å"], "its_anions": [{"atom": "O", "its_metals_(and_how_many_O_each_has)": "Zn at 1.95 Å (5 O), Zn at 2.28 Å (6 O)", "Bader_charge_e": -0.68}, {"atom": "O", "its_metals_(and_how_many_O_each_has)": "In at 2.12 Å (6 O), In at 2.16 Å (5 O), Zn at 2.49 Å (5 O)", "Bader_charge_e": -0.74}]}, "end_over_the_start_eV": {"r²SCAN": -0.18, "HSE06": -0.18, "DD-PBE0": -0.18, "HISS": -0.22, "HSE06, relaxed": -0.17}, "barrier_eV": {"r²SCAN": 0.83, "HSE06": 1.33, "DD-PBE0": 1.38, "HISS": 1.68, "HSE06, relaxed": 1.31}, "barrier's_range_across_methods": {"eV": 0.85, "percent_of_their_mean": 65}, "zero-point_change_eV": -0.07, "rates": {"100 °C": {"prefactor_THz": 28.0, "log10_of_the_rate_per_second": {"r²SCAN": 2.3, "HSE06": -4.5, "DD-PBE0": -5.2, "HISS": -9.2, "HSE06, relaxed": -4.3}, "range_in_decades": 11.5}, "250 °C": {"prefactor_THz": 20.0, "log10_of_the_rate_per_second": {"r²SCAN": 5.3, "HSE06": 0.5, "DD-PBE0": 0.0, "HISS": -2.8, "HSE06, relaxed": 0.7}, "range_in_decades": 8.2}, "400 °C": {"prefactor_THz": 17.0, "log10_of_the_rate_per_second": {"r²SCAN": 7.0, "HSE06": 3.3, "DD-PBE0": 2.9, "HISS": 0.7, "HSE06, relaxed": 3.4}, "range_in_decades": 6.4}}}], "barriers_of_the_other_hops_that_were_found,_in_r²SCAN_at_the_lower_cutoff_eV": [1.15, 1.47, 1.57, 2.0, 2.06], "notes": ["r²SCAN's search also met a minimum 0.18 eV under the start, with the defect 3.3 Å away and 4 of the atoms moved by over 0.5 Å.", "In r²SCAN, HSE06, DD-PBE0, HISS and relaxed HSE06, another charge's lowest form lies under the top of every hop that was found, so it may sooner change its charge in a film that has free electrons. Doing so in place may take more."]}], "note_on_the_runs": "A run of rough relaxations has up to four, with the time of all and the steps of the longest.", "run_times": ["rough r²SCAN relaxations of a search, in our DFT code, 15 runs (175 atoms): 400 to 1,277 s each on 4 vCPUs (AMD EPYC, AMD EPYC 9755).", "rough r²SCAN bands, with their saddles and descents, in our DFT code, 25 runs (175 atoms): 383 to 4,835 s each on 4 vCPUs (AMD EPYC, AMD EPYC 9755, Intel Xeon).", "r²SCAN saddle search and single point, in our DFT code, 3 runs (175 atoms): 315 to 1,176 s each on 8 vCPUs (AMD EPYC 9755, Intel Xeon 6975P-C).", "single points in HSE06, DD-PBE0, HISS, with the search for lower states, in our DFT code, 6 runs (175 atoms): 39 to 351 s each on one H100.", "HSE06 saddle search and single point, in our DFT code, 3 runs (175 atoms): 32 to 37 s each on one H100.", "r²SCAN relaxation and single point, in our DFT code, 3 runs (175 atoms): 219 to 259 s each on 8 vCPUs (AMD EPYC 9755, Intel Xeon 6975P-C).", "HSE06 relaxation and single point, in our DFT code, 3 runs (175 atoms): 23 to 32 s each on one H100.", "the whole cell's rough r²SCAN force constants, by finite differences, in our DFT code, 5 runs (175 atoms): 198 to 265 s each on one H100."]}